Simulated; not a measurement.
{"formula": "Fr2K3H5", "space_group": "C2/m", "property": "Bader charges", "method": {"name": "r²SCAN+rVV10, with Bader's analysis of the density", "program": "our DFT code", "known_error": "In our tests on over 100 crystals, our DFT code's and VASP's mean charges of an element differed by 0.01 e in the median, and by about 0.3 e at most, in perchlorates, where our DFT code's match a calculation with all the electrons."}, "notes": ["A Bader charge is not an oxidation state: in a salt it's usually smaller, and in an alloy it also counts how the atoms share the space.", "Our own script averages the atoms' charges, and gives any maximum of the density on a bond between two like atoms of a non-metal or metalloid to those atoms.", "The values leave out spin–orbit coupling.", "The remaining notes are on the crystal's structure and ground state.", "Nearly all the compounds of Fr from which the hull is built are copies of like elements' compounds, so a missing competing phase is likelier than usual.", "The gap in r²SCAN+rVV10 is typically 20 to 30% too narrow, by our tests."], "structure": {"cell": {"a": 14.664, "b": 4.25, "c": 10.506, "beta": 125.49}, "sites": [["Fr", "4i", 0.1743, 0, 0.7679], ["K", "2a", 0, 0, 0], ["K", "4i", 0.3868, 0, 0.6227], ["H", "2d", 0, 0.5, 0.5], ["H", "4i", 0.1925, 0, 0.3161], ["H", "4i", 0.4159, 0, 0.0878]], "relaxed_in": "r²SCAN+rVV10", "starting_structure": "a guess, made by putting other elements into another crystal's structure, with its cell estimated from like compounds, by learned potentials and a fit to DFT's volumes"}, "values": {"mean_charges_e": {"Fr": 0.75, "K": 0.78, "H": -0.77}, "mean_basin_volumes_Å3": {"Fr": 46.8, "K": 24.1, "H": 20.0}}, "ground_state": {"method": "r²SCAN+rVV10", "program": "our DFT code", "energy_above_hull_meV_per_atom": 16, "magnetic_order": "none"}, "run_times": {"this_property": ["Our DFT code, r²SCAN+rVV10 single point with Bader charges (10 atoms, 144 k-points): 15 s on 16 vCPUs (Intel Xeon)."]}}